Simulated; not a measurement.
{"reaction": "Nb((CH3)3CN)(N(CH3)2)3 + HI → Nb((CH3)3CN)(N(CH3)2)2I + HN(CH3)2", "what": "Protolysis in the gas: the I of HI takes the place of N(CH3)2 on Nb, and that leaves with its H.", "abbreviations": {"(CH3)3CN": "tert-butylimido, bound by N"}, "about": "One reaction of two uncharged molecules in the gas. The first is a precursor for atomic layer or chemical vapour deposition, a fragment of one or the product of its earlier exchanges, and the other a co-reactant, etchant, by-product or radical that it may meet. Such reactions run where doses overlap, and are only analogues of those on a surface. The reaction was listed by rule, so the same pair may react faster in another way, and its molecules may never have been made. Each is taken as a monomer, though some, such as BH3 and many of Al's, dimerise. Formulas show which atoms are joined, and no multiple bonds.", "method": {"program": "PySCF 2.15.1, in Gaussian basis sets with density fitting. Elements beyond Kr have scalar-relativistic core potentials, and lighter ones no relativity.", "search": "The learned potential OrbMol-v2 searched each molecule's shapes, conformers and spins. It sought the path from random guesses with the bonds half made, and by drawing the free molecules together, and followed each saddle down on both sides. Isomers of one complex are taken to interconvert freely.", "structures": "The lowest few forms of each molecule and the lowest path's saddles were relaxed in ωB97X-D3(BJ), in def2-TZVP with def2-SVP on C and H. So were that path's intermediates, and the reactants' complex and the deepest one where the potential binds them by over 34 kJ/mol, in one whole spin. That functional also gave the harmonic vibrations (by finite differences), the dipoles, the Mayer bond orders and the Hirshfeld charges, whose free atoms are spherical, spin-restricted Hartree–Fock ones.", "energies": "Single points on those structures in def2-TZVPD, with no counterpoise correction. ωB97M-V is the main method, and each molecule has the spin that is lowest in it. Open shells are unrestricted, and so is a singlet saddle, pair's complex or molecule with a partly filled d shell, where ωB97X-D3(BJ) finds that lower. Those states were tested for stability only in that functional, from which the others start. The d⁰ molecules of Cr, Ru and Os were tested too, unless a doubt says otherwise, but are taken as open shells only where all four functionals prefer that by 8 kJ/mol or more, since exact exchange favours it. Other singlet molecules are restricted and untested. r²SCAN has no exact exchange, and usually puts barriers too low. Spin–orbit coupling is left out, but for the levels of free O, OH and halogen atoms, which are from separate first-order PBE0 runs in our DFT code.", "thermal_terms": "Ideal gases at 1 bar, of rigid rotors with unscaled harmonic vibrations, each in one conformer. The entropy of modes under about 100 cm⁻¹ is damped by Grimme's formula. All the methods share these terms.", "rates": "Transition-state theory from the free reactants over each saddle, with Eckart's tunnelling. That is in series with their meeting, as hard spheres 5 Å across, and with the products' parting, by detailed balance with such a meeting (or for a single product, with its falling apart at kT/h). They're forward rates, in the limit of high pressure, with any complex in a steady state. An error of 10 kJ/mol changes one eightfold at 300 °C. The shared entropies' error can be tenfold too, and isn't in the spread."}, "known_errors": ["Against measurements on small molecules, ωB97M-V missed three of our five marks. Its reaction enthalpies are off by 7 kJ/mol on average (8%) in 27 cases with no transition metal, which passed, and by 20 (24%) in 14 with one, which missed. Its 16 rates of abstraction are off threefold on average, which passed. Its 12 other rates are off twentyfold, and their changes between like cases by 106%, which missed. The worst are its only two of transition metals: Ti(NMe2)4 with NH3 is ten million times too slow, for no known reason, and Fe(CO)4 with H2, which changes spin, 20,000 times too fast. Its 20 activation energies are off by 7 kJ/mol (42%), which missed. In that order CCSD(T), which lacks that Ti case, is off by 6%, 16%, elevenfold, eightfold and 21%. Four more cases have no calculated rate. Nearly all the rates are of silanes and germanes, and none is of Mo, W, Ru, Rh or Ir, nor of an exchange between centres, a silylation, an addition to an oxo or a transfer of O.", "In 47 random cases with a rate, most of them small, a separate search from other random starts gave one over ten times higher in 1 (2%), by 300,000 times, and over ten times lower in 2.", "DFT refines only the potential's lowest saddle for a stage, unless that fails. "], "molecules": {"Nb((CH3)3CN)(N(CH3)2)3": {"spin": "singlet", "reacting_bonds": ["Nb–N 2.00 Å, order 0.85"], "charges_e": ["Nb +0.78"], "dipole_D": 0.88, "symmetry_number": 3}, "HI": {"spin": "singlet", "reacting_bonds": ["H–I 1.61 Å, order 0.99"], "dipole_D": 0.51, "symmetry_number": 1}, "Nb((CH3)3CN)(N(CH3)2)2I": {"spin": "singlet", "reacting_bonds": ["Nb–I 2.69 Å, order 0.94"], "charges_e": ["Nb +0.69"], "dipole_D": 3.69, "symmetry_number": 1}, "HN(CH3)2": {"spin": "singlet", "reacting_bonds": ["H–N 1.01 Å, order 0.98"], "dipole_D": 1.07, "symmetry_number": 1}}, "reaction_enthalpy_at_298_K_kJ_mol": {"ωB97M-V": -97.1, "PW6B95-D3(BJ)": -102.7, "PBE0-D3(BJ)": -104.9, "r²SCAN-D4": -99.5, "range": "7.8 kJ/mol, 8% of their mean size", "signs": "agree"}, "of_which_zero_point_kJ_mol": 17.0, "reaction_entropy_at_298_K_J_mol_K": 31.8, "ωB97M-V_reaction_free_energy_at_1_bar_kJ_mol": {"100 °C": -108.9, "200 °C": -111.7, "300 °C": -114.2, "400 °C": -116.6}, "paths": [{"whole_spin": "singlet", "tries": 88, "path": "The lowest found. A lower one may exist.", "stages": [{"no_barrier": "On the potential the free reactants can fall together into the products' complex with no barrier. ωB97X-D3(BJ) single points at 20 places on that approach, from +5 to -200 kJ/mol over those molecules in their lowest spins, show none over 4 kJ/mol, though one between two of them wouldn't show, and that functional and basis tend to bind more than ωB97M-V does."}], "lowest_complexes_found": [{"what": "the products' complex", "enthalpy_over_the_free_reactants_at_298_K_kJ_mol": {"ωB97M-V": -157.8, "PW6B95-D3(BJ)": -158.5, "PBE0-D3(BJ)": -160.7, "r²SCAN-D4": -152.1, "range": "8.6 kJ/mol, 5% of their mean size", "signs": "agree"}, "entropy_at_298_K_J_mol_K": -156.2, "parting": ["Nb–N 2.40 Å, order 0.35", "H–I 2.80 Å, order 0.03"], "forming": ["Nb–I 2.82 Å, order 0.86", "H–N 1.02 Å, order 0.93"], "charge_on_the_first_reactants_atoms_e": 0.2}]}], "rates": {"no_saddle": "The methods enter only by the reaction's free energy, so their agreement says nothing of the rate's error.", "°C": [100, 200, 300, 400], "log10_rate_constant_cm3_per_molecule_and_s": {"hard spheres": [-9.6, -9.6, -9.5, -9.5]}, "ωB97M-V_log10_chance_per_collision": [0.0, 0.0, 0.0, 0.0], "ωB97M-V_limited_at_300_°C_by": "the reactants' meeting, so this is only a ceiling, and the need to line up can make the real rate far lower"}, "run_times": ["search over shapes, conformers and spins, with the learned potential OrbMol-v2, 2 runs (34 to 42 atoms): 176 to 233 s each on 16 vCPUs (AMD EPYC).", "ωB97X-D3(BJ) relaxations and vibrations, and single points in four functionals, in PySCF (42 atoms): 8,097 s on 32 vCPUs (AMD EPYC).", "search over shapes, conformers and spins, with the learned potential OrbMol-v2, 2 runs (2 to 10 atoms): 7 to 25 s each on 4 vCPUs (AMD EPYC, Intel Xeon).", "ωB97X-D3(BJ) relaxations and vibrations, and single points in four functionals, in PySCF, 2 runs (2 to 10 atoms): 11 to 95 s each on 4 vCPUs (AMD EPYC).", "ωB97X-D3(BJ) relaxations and vibrations, and single points in four functionals, in PySCF (34 atoms): 8,050 s on 16 vCPUs (Intel Xeon).", "search for a reaction's path, with the learned potential OrbMol-v2 (44 atoms): 3,341 s on 16 vCPUs (AMD EPYC).", "ωB97X-D3(BJ) single points along a path, in PySCF (44 atoms): 1,442 s on 32 vCPUs (AMD EPYC).", "ωB97X-D3(BJ) relaxation of a complex, its vibrations, and single points in four functionals, in PySCF (44 atoms): 10,174 s on 32 vCPUs (AMD EPYC)."]}